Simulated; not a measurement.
{"capacitor": "A film of polar (Pca2₁) Hf₀.₅Zr₀.₅O₂ (001), 8 cation planes thick, at the polar bulk's lattice, between Mo(110) electrodes, polarised upwards, with one added O atom between cation planes 2 and 3", "model": "It's a periodic stack at 0 K, which starts as one domain with abrupt, coherent interfaces, though the search may move their outermost anions. One slab of the electrode joins the film's top to the next image's bottom, which shorts the capacitor. The cell's area is 79.2 Å², each plane has 6 of the film's cations, and the electrodes are strained onto it. The alloy is one ordered arrangement, with the same composition in every layer, so its gap can differ from a random alloy's. Unless a change is named, the film starts stoichiometric, with each face ending in half of a plane of O, one for each outermost cation. Polarisation is counted from the cubic fluorite's, with every O kept between its two planes of cations.", "method": "Plane-wave PAW DFT in VASP 6.6.1 at 520 eV, with 2 irreducible k-points, Gaussian smearing of 0.15 eV and no spin. For each face the learned potential PET-MAD proposed structures, from a basin-hopping search of the registry and the outermost atoms' places, at one orientation of the electrode. Where it found several low ones, they were ranked by three DFT steps each, in a film of 6 cation planes whose middle was held as in the bulk. The whole stack's atoms and its third cell vector were then relaxed in r²SCAN+rVV10, with PET-MAD proposing the steps. Every other method is a single point on that structure. In that relaxed stack PET-MAD tried 24 places for the atom. PET-MAD can miss a charged form or a better site, so a last start was copied from the ion that DFT found in another of our calculations. After three DFT steps the potential's best starts, and then that one, had 2.74 eV, 2.74 eV and 0.00 eV over the one that was relaxed in r²SCAN+rVV10, as a neutral cell. The defect repeats every 79 Å² (1.3×10¹⁴ cm⁻²), with its nearest image 5.2 Å away. A defect can trade electrons with the electrodes, and a charged one is then a sheet of charge, which can cost more than a dilute one would. The O comes from O₂ at 0 K, with no zero-point energy or correction of the molecule's binding. Where atoms took each other's sites, the defect is given where it ended. The bands' shifts are those of the electrostatic potential at the cations. A barrier is the distance from the Fermi level to the film's band edge, extrapolated to its outermost cations along the straight line of the electrostatic potential at its middle's atoms, whose slope is the field. In a polar (001) fluorite that line is fitted with a tail from each face, which falls to 31% a plane, so its field is the one that the middle would have without the faces' distortions. r²SCAN+rVV10's edges are those of a crystal that repeats the film's middle, on a Γ-centred mesh and without spin–orbit coupling. A layer's offset is null where it lacks a fifth or more of the bulk's anions.", "known_errors": "These energies have no measured values to be checked against. Faces of nearly the same energy can have very different barriers, and the search can miss a lower one. Between HfO₂, Hf₀.₅Zr₀.₅O₂ and ZrO₂ on one electrode, beyond the usual shift between those films, 30% of the barriers differed by over 0.25 eV (14% of their mean), and the worst by 2.5 eV, which can reverse the change on switching. So such a difference may come from the face that was found, and not from the film or electrode.", "numerical_checks": "The relaxation took 6 DFT points, and left a largest force of 0.052 eV/Å. A single point with spin ended with no moment over 0.05 µB.", "doubts": ["Some of these results are doubtful; see the notes after them."], "the_film's_bulk": {"lattice": "stress-free", "atoms_in_its_cell": 12, "that_cell's_r²SCAN+rVV10_edges_A": [5.245, 5.035, 5.057], "angles_deg": [90.0, 90.0, 90.0], "gaps_eV": {"r²SCAN+rVV10": 4.59, "PBEsol": 4.03, "LDA": 3.97, "RPBE": 4.14, "TASK": 5.33, "HSE06": 5.75}, "the_polar_phase's_r²SCAN+rVV10_polarisation_across_the_film_uC_per_cm2": 54.7, "its_PBEsol_optical_permittivity": 5.22}, "the_electrodes": {"crystal": "bcc Mo", "face": "Mo(110)", "r²SCAN+rVV10_bulk_a_b_c_A": [3.14, 3.14, 3.14], "principal_strains_to_fit_the_film_percent": [2.6, 0.7], "atomic_planes": 5, "atoms_in_its_first_plane": {"Mo": 11}}, "without_the_defect": {"outcome": "It stays polar, with 98% of the bulk's polarisation across its middle.", "r²SCAN+rVV10_barriers_at_the_bottom_and_top_eV": {"for_electrons": [1.57, 1.49], "for_holes": [3.03, 3.11]}, "r²SCAN+rVV10_upward_field_MV_per_cm": -0.4}, "r²SCAN+rVV10_surroundings": {"the_moved_or_added_atom": {"height_above_the_bottom_cation_plane_A": 4.54, "its_nearest_atoms_A": "Zr 2.06; Hf 2.08; Zr 2.12; O 2.27; O 2.41; O 2.42; O 2.46; O 2.53", "Bader_charge_e": -1.26}, "electrons_that_the_electrode's_own_atoms_gain_at_the_bottom_and_top_by_Bader": [-0.28, -0.21], "cation_planes_from_the_bottom": {"height_A": [0.0, 2.49, 4.99, 7.53, 10.08, 12.62, 15.15, 17.66], "cations'_offset_above_their_layer's_anions_A": [null, 0.34, 0.26, 0.2, 0.21, 0.21, 0.2, null], "that_offset_in_the_bulk_A": [0.29, 0.29, 0.29, 0.29, 0.29, 0.29, 0.29, 0.29], "states_at_the_Fermi_level_per_eV_and_cation": [0.081, 0.0036, 0.00025, 1.9e-05, 4e-05, 0.00057, 0.0075, 0.16], "cations'_mean_Bader_charge_e": [2.48, 2.66, 2.67, 2.67, 2.67, 2.67, 2.66, 2.33], "that_offset_without_the_defect_A": [null, 0.27, 0.28, 0.28, 0.29, 0.29, 0.28, null], "the_defect's_shift_of_the_bands_against_the_Fermi_level_eV": [0.26, 0.58, 0.58, 0.55, 0.49, 0.33, 0.28, 0.07]}}, "r²SCAN+rVV10_structure": {"formula": "O97Hf24Zr24Mo55", "cell_A": [[5.245, 0.0, 0.0], [0.005, 15.105, 0.0], [1.403, 2.326, 31.798]], "only_these_atoms_are_printed": "those within 4.5 Å of the defect", "atoms_x_y_z_A": "O 3.39 5.98 0.56; O 1.43 3.98 1.14; O 4.05 3.60 1.21; Hf 0.25 7.70 2.44; Hf 0.19 2.55 2.45; Zr 2.84 5.01 2.53; O 2.09 6.90 2.87; O 4.80 5.85 2.90; O 1.95 1.61 3.15; O 3.95 3.38 3.68; O 1.18 3.91 3.71; O 1.32 9.05 3.74; O 3.98 8.58 3.74; O 3.02 5.44 4.54; Hf 5.01 4.95 4.90; Zr 2.59 7.47 4.96; Zr 2.47 2.72 5.02; O 0.76 6.61 5.57; O 1.47 8.88 6.27; O 4.03 3.67 6.30; O 4.15 8.82 6.31; O 1.39 4.02 6.34; O 3.68 6.45 6.47; Hf 0.04 7.48 7.44; Zr 2.83 4.98 7.64; O 1.75 6.55 8.36; O 4.45 6.03 8.67"}, "notes_on_the_results": {"doubts": ["Atoms of the film over 6 Å from the defect moved by up to 0.6 Å, so the energy includes a change in the film itself."]}, "run_times": ["r²SCAN+rVV10 relaxation of the film's bulk crystal in VASP (12 atoms): 974 s on 32 vCPUs (AMD EPYC).", "r²SCAN+rVV10, PBEsol, LDA, RPBE, TASK band edges of the film's bulk crystal in VASP (12 atoms): 110 s on 32 vCPUs (AMD EPYC).", "HSE06 band edges of the film's bulk crystal in VASP (12 atoms): 2,856 s on 32 vCPUs (AMD EPYC).", "r²SCAN+rVV10 Berry phases and PBEsol optical permittivity of the film's bulk crystal in VASP (12 atoms): 1,084 s on 32 vCPUs (AMD EPYC).", "r²SCAN+rVV10 relaxation of an electrode's bulk crystal in VASP (2 atoms): 164 s on 16 vCPUs (AMD EPYC).", "r²SCAN+rVV10 relaxation and single points of a molecule in VASP (2 atoms): 313 s on 16 vCPUs (AMD EPYC).", "search for an interface's structure with the learned potential PET-MAD, 2 runs (127 atoms): 973 to 1,125 s each on 32 vCPUs (AMD EPYC).", "first relaxation of a capacitor with the learned potential PET-MAD, 8 runs (163 to 199 atoms): 22 to 30 s each on 8 vCPUs (AMD EPYC).", "r²SCAN+rVV10 relaxation of a capacitor in VASP, with steps from PET-MAD, 12 runs (163 to 200 atoms): 1,376 to 5,478 s each on 32 vCPUs (AMD EPYC, Intel Xeon).", "search for a defect's site with the learned potential PET-MAD (199 atoms): 152 s on 32 vCPUs (Intel Xeon).", "r²SCAN+rVV10 single point of a capacitor in VASP, with Bader charges by critic2, 2 runs (199 to 200 atoms): 2,024 to 2,092 s each on 32 vCPUs (AMD EPYC, Intel Xeon).", "PBEsol, LDA, RPBE single points of a capacitor in VASP, 2 runs (199 to 200 atoms): 1,758 to 2,089 s each on 32 vCPUs (AMD EPYC).", "PBEsol single point of a capacitor in VASP, 2 runs (199 to 200 atoms): 1,332 to 1,662 s each on 32 vCPUs (AMD EPYC).", "r²SCAN+rVV10 single point of a capacitor with spin in VASP, 2 runs (199 to 200 atoms): 3,871 to 4,545 s each on 32 vCPUs (AMD EPYC, Intel Xeon).", "TASK single point of a capacitor in VASP (199 atoms): 3,344 s on 32 vCPUs (AMD EPYC).", "r²SCAN+rVV10 band edges and Berry phase of a crystal that repeats the film's middle in VASP (12 atoms): 83 s on 32 vCPUs (AMD EPYC)."]}